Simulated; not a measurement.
{"property": "nucleation of a metal on a surface: a small cluster, flat against heaped", "metal": "Pt", "atoms": 3, "substrate": "bare WC(0001), ending in W", "series": ["Pt clusters on bare WC(0001), ending in W, by the number of atoms", "Clusters of 3 atoms on bare WC(0001), ending in W, by the metal", "Clusters of 3 Pt atoms, by the substrate"], "slab": "The slab was cut from the bulk crystal, with 7 atomic layers, and W outermost on both sides. The lowest 3 are held at the bulk's places. Its cell has 84 atoms.", "method": "Plane-wave PAW DFT, with a dipole correction, a 3×3 k-mesh and 0.15 eV of Gaussian smearing, from which the energies are extrapolated to none. r²SCAN+rVV10 (cutoff 570 eV) chose the structures. RPBE (420 eV) and PBEsol (420 eV) relaxed those again wherever they give a value, with no wider search. All are on r²SCAN+rVV10's lattice. In the DFT code each final energy had a search for lower electronic states with collinear spins, which doesn't try every magnetic order. There is no spin–orbit, zero-point or thermal term, and no vibrations were calculated. The free atom is in each method's lowest state, which needn't be the real atom's.", "search": "The learned potentials PET-MAD-S v1.6.0 and PET-OMat-S v1.0.0 (with D3) and a third one relaxed 390 random, grown and altered starts, and any that split or came within 4.3 Å of its periodic image was dropped. r²SCAN+rVV10 at 450 eV on a 2×2 k-mesh shifted off Γ began to relax 12 of their low structures, and went on with 4, of which 2 had the full settings. A potential also chose some of the relaxations' steps, but every structure here ends on DFT's own forces (at most 0.06 eV/Å, or 0.08 in the other relaxed methods).", "definitions": "A cluster is heaped if an atom sits on top of others, or stands over 1.2 Å above one and clearly further from the slab, so an upright one counts. Any other is called flat, and can be tilted, puckered or even three-dimensional. Either may be a saddle. One under which a bond of the slab has parted counts apart, as reacted. Reactions, alloying and defects weren't searched for. But for their difference, the energies are of the lower of flat and heaped, and a positive binding is a gain.", "known_errors": "This method missed our own marks against measurements. In r²SCAN+rVV10, dimers' binding on metals had a median error of 47% (0.09 eV; always guessing the measured median gives 34%), too strong in 6 of 14, with the right sign in 10 of 11 changes over 0.1 eV. Lone atoms' binding, nearly all on metals, had a median error of 26% (0.53 eV; always guessing the measured median gives 15%), too strong in 21 of 26, with the right sign in 48 of 62 changes over 0.1 eV. Whether the flat cluster of six is the lower gave the observed wetting in 50 of 59 pairs, and wrongly said 'wets' in 9 and 'does not wet' in 0, while guessing that metals alone are wetted gets 50. No nitride, silica or passivated face was among these. A search of twice the effort from another seed, on 25 random pairs of this sort, ended over 0.1 eV lower for 8 of 129 structures and as much higher for 1 (by at most 1.2 eV, or 11% of that one's binding against free atoms). It found 6 forms that the first hadn't, and missed 3. With a denser mesh (and a metal one layer thicker) or a wider sheet, the binding per atom of 12 clusters of four against free atoms moved by at most 0.09 eV (2%). Heaped less flat moved by at most 0.11 eV (10% of its mean size), but for one case whose new search missed the lowest heap, by 2.0 eV.", "doubts": ["Some of these results are doubtful; see the notes after them."], "energies_eV": {"heaped less flat, for the whole cluster (positive if flat is lower)": {"r²SCAN+rVV10": 2.64, "RPBE": 2.17, "PBEsol": 2.55}, "binding per atom, against lone adatoms": {"r²SCAN+rVV10": 0.08, "RPBE": 0.01, "PBEsol": 0.1}, "binding of the last atom, against a lone adatom": {"r²SCAN+rVV10": 0.21, "RPBE": 0.09, "PBEsol": 0.23}, "energy per atom over the bulk metal": {"r²SCAN+rVV10": -0.68, "RPBE": -0.87, "PBEsol": -0.65}, "binding per atom, against free atoms": {"r²SCAN+rVV10": 6.79, "RPBE": 5.7, "PBEsol": 7.06}}, "agreement_on_the_sign": {"heaped less flat, for the whole cluster (positive if flat is lower)": "all 3 methods agree", "binding per atom, against lone adatoms": "too close to tell, as a value is within 0.04 eV of zero"}, "structures_in_r²SCAN+rVV10": {"surface_cell_ang": [[10.07, 0.0], [-5.04, 8.72]], "flat": {"shape": "a line", "raised_atoms": 0, "distances_between_neighbours_ang": [2.83, 2.83], "each_atom's_nearest_in_the_slab_ang": ["W 2.54, W 2.54, W 2.63", "W 2.58, W 2.62, W 2.63", "W 2.54, W 2.54, W 2.63"], "heights_over_the_clean_slab's_highest_atom_but_H_ang": [1.93, 2.0, 1.93], "largest_move_of_a_slab_atom_but_H_ang": 0.09, "bader_charge_e": -2.19, "atoms'_Hirshfeld_moments_muB": [0.0, 0.0, 0.0], "moment_of_the_cell_muB": 0.0, "work_function_eV": 4.26, "binding_within_the_cluster_lifted_off_and_frozen_eV": 4.3, "binding_of_that_frozen_cluster_to_the_slab_eV": 16.05, "distance_to_its_periodic_image_ang": 5.9, "atoms_from_its_middle_ang": ["Pt 2.45 1.42 -0.02", "Pt 0.01 -0.01 0.04", "Pt -2.46 -1.41 -0.02"], "nearest_slab_atoms_ang": ["W 0.77 1.55 -1.92", "W -1.73 0.11 -1.92", "W -1.69 -2.91 -1.93", "W 3.37 0.01 -1.93", "W 0.85 -1.47 -1.91", "W 3.36 2.99 -1.93", "W -4.26 -1.41 -1.93", "C 2.49 1.51 -3.28", "C -2.55 -1.40 -3.28", "C -0.03 0.06 -3.29"]}, "heaped": {"shape": "planar", "raised_atoms": 1, "distances_between_neighbours_ang": [2.49, 2.49, 2.99], "each_atom's_nearest_in_the_slab_ang": ["W 2.54, W 2.56, W 2.58", "W 3.70", "W 2.54, W 2.56, W 2.59"], "heights_over_the_clean_slab's_highest_atom_but_H_ang": [1.94, 3.76, 1.94], "largest_move_of_a_slab_atom_but_H_ang": 0.1, "bader_charge_e": -1.67, "atoms'_Hirshfeld_moments_muB": [0.0, 0.0, 0.0], "moment_of_the_cell_muB": 0.0, "work_function_eV": 5.02, "binding_within_the_cluster_lifted_off_and_frozen_eV": 6.55, "binding_of_that_frozen_cluster_to_the_slab_eV": 11.16, "distance_to_its_periodic_image_ang": 7.6, "atoms_from_its_middle_ang": ["Pt 1.43 -0.52 -0.61", "Pt -0.27 -0.46 1.21", "Pt -1.16 0.98 -0.61"], "nearest_slab_atoms_ang": ["W -0.30 2.44 -2.50", "W 2.28 0.95 -2.50", "W -2.87 0.93 -2.51", "W 2.25 -2.03 -2.51", "W -0.34 -0.60 -2.49", "C 1.38 -0.55 -3.87", "C -1.15 0.91 -3.87"]}}, "lone_adatom": {"binding_against_the_free_atom_eV": {"r²SCAN+rVV10": 6.7, "RPBE": 5.69, "PBEsol": 6.97}, "in_r²SCAN+rVV10": {"each_atom's_nearest_in_the_slab_ang": ["W 2.56, W 2.56, W 2.56"], "heights_over_the_clean_slab's_highest_atom_but_H_ang": [1.92], "largest_move_of_a_slab_atom_but_H_ang": 0.06, "bader_charge_e": -0.77, "atoms'_Hirshfeld_moments_muB": [0.0], "moment_of_the_cell_muB": 0.0, "work_function_eV": 4.68}}, "free_atom's_unpaired_electrons": {"r²SCAN+rVV10": 2.0, "RPBE": 2.0, "PBEsol": 2.0}, "bulk_metal_cohesive_energy_eV": {"r²SCAN+rVV10": 6.11, "RPBE": 4.83, "PBEsol": 6.41}, "clean_slab_in_r²SCAN+rVV10": {"work_function_eV": 5.18}, "other_runs": "Those of the lone adatom, the clean slab and the other references are in this pair's record of two atoms, and each smaller cluster's in its own.", "notes_on_the_results": {"doubts": ["The program questioned the state or energy of the free atom in PBEsol (fractionally_occupied_shell)."]}, "run_times": ["relaxations with a learned potential, and not DFT, 3 runs (87 atoms): 1 to 16 s each on one shared H100.", "search for a cluster's structures on the learned potential PET-MAD-S v1.6.0 (87 atoms): 438 s on 8 vCPUs (AMD EPYC).", "search for a cluster's structures on the learned potential PET-OMat-S v1.0.0 (87 atoms): 466 s on 8 vCPUs (Intel Xeon).", "r²SCAN+rVV10 points of a first look at a cluster, in the DFT code, 5 runs (87 atoms): 62 to 115 s each on 8 vCPUs (AMD EPYC, Intel Xeon).", "r²SCAN+rVV10 points of a first look at a cluster (first steps chosen on PET-MAD-S v1.6.0, corrected to them), in the DFT code, 3 runs (87 atoms): 93 to 94 s each on 8 vCPUs (AMD EPYC 9755, Intel Xeon).", "r²SCAN+rVV10 points of a first look at a cluster (first steps chosen on PET-OMat-S v1.0.0, corrected to them), in the DFT code, 4 runs (87 atoms): 82 to 262 s each on 8 vCPUs (Intel Xeon).", "r²SCAN+rVV10 points that relax a cluster (first steps chosen on PET-OMat-S v1.0.0, corrected to them), in the DFT code, 2 runs (87 atoms): 614 to 618 s each on 8 vCPUs (AMD EPYC 9755, Intel Xeon).", "r²SCAN+rVV10 points that relax a cluster, with the search for lower states, in the DFT code (87 atoms): 973 s on 16 vCPUs (Intel Xeon).", "r²SCAN+rVV10 points that relax a cluster, with the search for lower states (first steps chosen on PET-OMat-S v1.0.0, corrected to them), in the DFT code (87 atoms): 1,030 s on 16 vCPUs (AMD EPYC).", "RPBE points that relax a cluster, with the search for lower states, in the DFT code (87 atoms): 448 s on 16 vCPUs (Intel Xeon).", "PBEsol points that relax a cluster, with the search for lower states, in the DFT code (87 atoms): 202 s on 16 vCPUs (AMD EPYC).", "r²SCAN+rVV10 single points of a cluster lifted off its slab, with the search for lower states, in the DFT code, 2 runs (3 atoms): 249 to 518 s each on 8 vCPUs (AMD EPYC 9755, Intel Xeon).", "RPBE points that relax a cluster, with the search for lower states (first steps chosen on PET-OMat-S v1.0.0, corrected to them), in the DFT code (87 atoms): 1,348 s on 16 vCPUs (Intel Xeon).", "PBEsol points that relax a cluster, with the search for lower states (first steps chosen on PET-OMat-S v1.0.0, corrected to them), in the DFT code (87 atoms): 388 s on 16 vCPUs (AMD EPYC)."]}